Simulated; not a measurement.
{"series": "Adsorption of ZnEt2 on hydroxylated (0001) faces of semiconductors", "what_changes": "the compound", "about": "These values are gathered from the members' own records, and the series may have further members that aren't given here. A pair of members is compared in the methods that have both. The methods disagree on it if two put it in opposite orders, each by more than any stated margin, and it's otherwise too close to tell if one is within that margin. Signs are counted likewise. A percentage is null where the mean size is within the margin. Agreement between methods doesn't show that they're right.", "quantities": [{"quantity": "adsorption energy, in eV", "methods_and_checks": ["Plane-wave PAW DFT, with one adsorbate in a periodic slab's cell. A learned potential proposed the poses, r²SCAN+rVV10 relaxed the best, and the other functionals took its lowest structure, which they relaxed again on metals and left as it was elsewhere, so another form may be lower in them. Each value is for the lowest structure found in which the adsorbate stays whole, counted from the clean slab and the free adsorbate, and is negative for binding. A member that reacted in every start, or in effect in its lowest structure, is missing. Reactions weren't searched for and no barrier was calculated, so a member with no remark on a lower product may be only metastable too. Members can also differ in their cell, as each one's coverage shows, and unlike surfaces in their slab's thickness and in how fully they're ended."], "members": [{"member": "4H-SiC(0001), with one OH on each top Si atom", "note": "0.6 per nm²; no bond to the surface; its class is unchecked against measurements", "r²SCAN+rVV10": -0.51, "rev-vdW-DF2": -0.41, "RPBE-D3": -0.51, "HSE06-D3": -0.51, "ωB97M-V": -0.53}, {"member": "AlN(0001), with OH on three in four of the top Al atoms and H₂O on the rest", "note": "1.0 per nm²; Zn bonded to the surface's O at 2.13 Å; counted from a metastable form of the clean slab; its class is unchecked against measurements", "r²SCAN+rVV10": -0.81, "rev-vdW-DF2": -0.45, "RPBE-D3": -0.54, "HSE06-D3": -0.79, "ωB97M-V": -0.72}, {"member": "GaN(0001), with OH on three in four of the top Ga atoms and H₂O on the rest", "note": "1.0 per nm²; Zn bonded to the surface's O at 2.13 Å; counted from a metastable form of the clean slab; its class is unchecked against measurements", "r²SCAN+rVV10": -0.66, "rev-vdW-DF2": -0.28, "RPBE-D3": -0.39, "HSE06-D3": -0.61, "ωB97M-V": -0.59}, {"member": "hydroxylated wurtzite ZnO(0001), with 5.6 bridging OH per nm²", "note": "0.9 per nm²; Zn bonded to the surface's O at 1.91 Å, with 6 Zn–O bonds of the slab opened; the search also met a lower product of a reaction, at -1.90 eV in r²SCAN+rVV10; its class is unchecked against measurements", "r²SCAN+rVV10": -1.59, "rev-vdW-DF2": -1.1, "RPBE-D3": -1.33, "HSE06-D3": -1.61, "ωB97M-V": -1.42}], "agreement": {"margin": 0.05, "all methods": {"on_each_member's_sign": {"agree": 4, "disagree": 0}, "on_each_pair's_order": {"agree": 4, "disagree": 1, "too_close_to_tell": 1}}, "rev-vdW-DF2 against r²SCAN+rVV10": {"on_each_member's_sign": {"agree": 4, "disagree": 0}, "on_each_pair's_order": {"agree": 4, "disagree": 1, "too_close_to_tell": 1}, "mean_difference": 0.333, "mean_absolute_difference_as_percent_of_the_mean_size": 37.3, "mean_absolute_difference_in_changes_between_members_as_percent_of_their_mean_size": 35.1}, "RPBE-D3 against r²SCAN+rVV10": {"on_each_member's_sign": {"agree": 4, "disagree": 0}, "on_each_pair's_order": {"agree": 4, "disagree": 1, "too_close_to_tell": 1}, "mean_difference": 0.2, "mean_absolute_difference_as_percent_of_the_mean_size": 22.4, "mean_absolute_difference_in_changes_between_members_as_percent_of_their_mean_size": 24.2}, "HSE06-D3 against r²SCAN+rVV10": {"on_each_member's_sign": {"agree": 4, "disagree": 0}, "on_each_pair's_order": {"agree": 6, "disagree": 0}, "mean_difference": 0.0125, "mean_absolute_difference_as_percent_of_the_mean_size": 2.5, "mean_absolute_difference_in_changes_between_members_as_percent_of_their_mean_size": 6.8}, "ωB97M-V against r²SCAN+rVV10": {"on_each_member's_sign": {"agree": 4, "disagree": 0}, "on_each_pair's_order": {"agree": 6, "disagree": 0}, "mean_difference": 0.0775, "mean_absolute_difference_as_percent_of_the_mean_size": 9.8, "mean_absolute_difference_in_changes_between_members_as_percent_of_their_mean_size": 17.4}}}]}